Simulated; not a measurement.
{"reaction": "Al(N(CH3)2)3 + HCOOH → Al(N(CH3)2)2(HCOO) + HN(CH3)2", "what": "Protolysis in the gas: the HCOO of HCOOH takes the place of N(CH3)2 on Al, and that leaves with its H.", "abbreviations": {"HCOO": "formate"}, "about": "One reaction of two uncharged molecules in the gas. The first is a precursor for atomic layer or chemical vapour deposition, a fragment of one or the product of its earlier exchanges, and the other a co-reactant, etchant, by-product or radical that it may meet. Such reactions run where doses overlap, and are only analogues of those on a surface. The reaction was listed by rule, so the same pair may react faster in another way, and its molecules may never have been made. Each is taken as a monomer, though some, such as BH3 and many of Al's, dimerise. Formulas show which atoms are joined, and no multiple bonds.", "method": {"program": "PySCF 2.15.1, in Gaussian basis sets with density fitting. Elements beyond Kr have scalar-relativistic core potentials, and lighter ones no relativity.", "search": "The learned potential OrbMol-v2 searched each molecule's shapes, conformers and spins. It sought the path from random guesses with the bonds half made, and by drawing the free molecules together, and followed each saddle down on both sides. Isomers of one complex are taken to interconvert freely.", "structures": "The lowest few forms of each molecule and the lowest path's saddles were relaxed in ωB97X-D3(BJ), in def2-TZVP with def2-SVP on C and H. So were that path's intermediates, and the reactants' complex and the deepest one where the potential binds them by over 34 kJ/mol, in one whole spin. That functional also gave the harmonic vibrations (by finite differences), the dipoles, the Mayer bond orders and the Hirshfeld charges, whose free atoms are spherical, spin-restricted Hartree–Fock ones.", "energies": "Single points on those structures in def2-TZVPD, with no counterpoise correction. ωB97M-V is the main method, and each molecule has the spin that is lowest in it. Open shells are unrestricted, and so is a singlet saddle, pair's complex or molecule with a partly filled d shell, where ωB97X-D3(BJ) finds that lower. Those states were tested for stability only in that functional, from which the others start. The d⁰ molecules of Cr, Ru and Os were tested too, unless a doubt says otherwise, but are taken as open shells only where all four functionals prefer that by 8 kJ/mol or more, since exact exchange favours it. Other singlet molecules are restricted and untested. r²SCAN has no exact exchange, and usually puts barriers too low. Spin–orbit coupling is left out, but for the levels of free O, OH and halogen atoms, which are from separate first-order PBE0 runs in our DFT code.", "thermal_terms": "Ideal gases at 1 bar, of rigid rotors with unscaled harmonic vibrations, each in one conformer. The entropy of modes under about 100 cm⁻¹ is damped by Grimme's formula. All the methods share these terms.", "rates": "Transition-state theory from the free reactants over each saddle, with Eckart's tunnelling. That is in series with their meeting, as hard spheres 5 Å across, and with the products' parting, by detailed balance with such a meeting (or for a single product, with its falling apart at kT/h). They're forward rates, in the limit of high pressure, with any complex in a steady state. An error of 10 kJ/mol changes one eightfold at 300 °C. The shared entropies' error can be tenfold too, and isn't in the spread."}, "known_errors": ["Against measurements on small molecules, ωB97M-V missed three of our five marks. Its reaction enthalpies are off by 7 kJ/mol on average (8%) in 27 cases with no transition metal, which passed, and by 20 (24%) in 14 with one, which missed. Its 16 rates of abstraction are off threefold on average, which passed. Its 12 other rates are off twentyfold, and their changes between like cases by 106%, which missed. The worst are its only two of transition metals: Ti(NMe2)4 with NH3 is ten million times too slow, for no known reason, and Fe(CO)4 with H2, which changes spin, 20,000 times too fast. Its 20 activation energies are off by 7 kJ/mol (42%), which missed. In that order CCSD(T), which lacks that Ti case, is off by 6%, 16%, elevenfold, eightfold and 21%. Four more cases have no calculated rate. Nearly all the rates are of silanes and germanes, and none is of Mo, W, Ru, Rh or Ir, nor of an exchange between centres, a silylation, an addition to an oxo or a transfer of O.", "In 47 random cases with a rate, most of them small, a separate search from other random starts gave one over ten times higher in 1 (2%), by 300,000 times, and over ten times lower in 2.", "DFT refines only the potential's lowest saddle for a stage, unless that fails. "], "molecules": {"Al(N(CH3)2)3": {"spin": "singlet", "reacting_bonds": ["Al–N 1.78 Å, order 1.11"], "charges_e": ["Al +0.58"], "dipole_D": 0.0, "symmetry_number": 6}, "HCOOH": {"spin": "singlet", "reacting_bonds": ["H–O 0.97 Å, order 0.95"], "dipole_D": 1.52, "symmetry_number": 1}, "Al(N(CH3)2)2(HCOO)": {"spin": "singlet", "reacting_bonds": ["Al–O 1.94 Å, order 0.60; summed over that group's 2 donor atoms, 1.20"], "charges_e": ["Al +0.56"], "dipole_D": 1.24, "symmetry_number": 2}, "HN(CH3)2": {"spin": "singlet", "reacting_bonds": ["H–N 1.01 Å, order 0.98"], "dipole_D": 1.07, "symmetry_number": 1}}, "reaction_enthalpy_at_298_K_kJ_mol": {"ωB97M-V": -108.1, "PW6B95-D3(BJ)": -108.6, "PBE0-D3(BJ)": -104.9, "r²SCAN-D4": -109.6, "range": "4.7 kJ/mol, 4% of their mean size", "signs": "agree"}, "of_which_zero_point_kJ_mol": 2.6, "reaction_entropy_at_298_K_J_mol_K": 6.5, "ωB97M-V_reaction_free_energy_at_1_bar_kJ_mol": {"100 °C": -110.6, "200 °C": -111.3, "300 °C": -112.0, "400 °C": -112.6}, "paths": [{"whole_spin": "singlet", "tries": 88, "path": "The lowest found. A lower one may exist.", "stages": [{"no_barrier": "On the potential the free reactants can fall together into the products' complex with no barrier. ωB97X-D3(BJ) single points at 27 places on that approach, from +4 to -231 kJ/mol over those molecules in their lowest spins, show none over 4 kJ/mol, though one between two of them wouldn't show, and that functional and basis tend to bind more than ωB97M-V does."}], "lowest_complexes_found": [{"what": "the products' complex", "enthalpy_over_the_free_reactants_at_298_K_kJ_mol": {"ωB97M-V": -210.2, "PW6B95-D3(BJ)": -206.6, "PBE0-D3(BJ)": -207.1, "r²SCAN-D4": -210.7, "range": "4.1 kJ/mol, 2% of their mean size", "signs": "agree"}, "entropy_at_298_K_J_mol_K": -162.7, "parting": ["Al–N 2.01 Å, order 0.61", "H–O 2.88 Å, order 0.00"], "forming": ["Al–O 1.81 Å, order 0.81; summed over that group's 2 donor atoms, 0.87", "H–N 1.02 Å, order 0.91"], "charge_on_the_first_reactants_atoms_e": 0.19}, {"what": "the reactants' complex", "enthalpy_over_the_free_reactants_at_298_K_kJ_mol": {"ωB97M-V": -32.5, "PW6B95-D3(BJ)": -29.5, "PBE0-D3(BJ)": -29.1, "r²SCAN-D4": -31.0, "range": "3.4 kJ/mol, 11% of their mean size", "signs": "agree"}, "entropy_at_298_K_J_mol_K": -138.1, "parting": ["Al–N 1.80 Å, order 1.07", "H–O 0.97 Å, order 0.90"], "forming": ["Al–O 2.15 Å, order 0.34", "H–N 2.70 Å, order 0.00"], "charge_on_the_first_reactants_atoms_e": -0.2}]}], "rates": {"no_saddle": "The methods enter only by the reaction's free energy, so their agreement says nothing of the rate's error.", "°C": [100, 200, 300, 400], "log10_rate_constant_cm3_per_molecule_and_s": {"hard spheres": [-9.4, -9.4, -9.3, -9.3]}, "ωB97M-V_log10_chance_per_collision": [0.0, 0.0, 0.0, 0.0], "ωB97M-V_limited_at_300_°C_by": "the reactants' meeting, so this is only a ceiling, and the need to line up can make the real rate far lower"}, "run_times": ["search over shapes, conformers and spins, with the learned potential OrbMol-v2 (28 atoms): 123 s on 16 vCPUs (AMD EPYC).", "ωB97X-D3(BJ) relaxations and vibrations, and single points in four functionals, in PySCF (28 atoms): 1,302 s on 16 vCPUs (AMD EPYC).", "search over shapes, conformers and spins, with the learned potential OrbMol-v2, 3 runs (5 to 23 atoms): 21 to 80 s each on 4 vCPUs (AMD EPYC).", "ωB97X-D3(BJ) relaxations and vibrations, and single points in four functionals, in PySCF, 2 runs (5 to 10 atoms): 63 to 95 s each on 4 vCPUs (AMD EPYC).", "ωB97X-D3(BJ) relaxations and vibrations, and single points in four functionals, in PySCF (23 atoms): 1,449 s on 8 vCPUs (AMD EPYC).", "search for a reaction's path, with the learned potential OrbMol-v2 (33 atoms): 2,042 s on 16 vCPUs (AMD EPYC).", "ωB97X-D3(BJ) single points along a path, in PySCF (33 atoms): 1,042 s on 16 vCPUs (Intel Xeon).", "ωB97X-D3(BJ) relaxation of a complex, its vibrations, and single points in four functionals, in PySCF, 2 runs (33 atoms): 3,769 to 3,823 s each on 16 vCPUs (AMD EPYC, Intel Xeon)."]}